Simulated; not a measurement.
{"property": "nucleation of a metal on a surface: a small cluster, flat against heaped", "metal": "Bi", "atoms": 3, "substrate": "monolayer WS₂", "series": ["Bi clusters on monolayer WS₂, by the number of atoms", "Clusters of 3 atoms on monolayer WS₂, by the metal", "Clusters of 3 Bi atoms, by the substrate"], "slab": "It's one free-standing layer. Its cell has 48 atoms.", "method": "Plane-wave PAW DFT in our DFT code, with a dipole correction, a 2×2 k-mesh and 0.03 eV of Gaussian smearing, from which the energies are extrapolated to none. r²SCAN+rVV10 (cutoff 450 eV) chose the structures. PBEsol (420 eV) and rev-vdW-DF2 (420 eV) relaxed those again wherever they give a value, with no wider search. Each of these has its own lattice constant. In our DFT code each final energy had a search for lower electronic states with collinear spins, which doesn't try every magnetic order. There is no spin–orbit, zero-point or thermal term, and no vibrations were calculated. The free atom is in each method's lowest state, which needn't be the real atom's.", "search": "The learned potentials PET-MAD-S v1.6.0 and PET-OMat-S v1.0.0 (with D3) and a third one relaxed 370 random, grown and altered starts, and any that split or came within 4.3 Å of its periodic image was dropped. r²SCAN+rVV10 at 450 eV on a 1×1 k-mesh shifted off Γ began to relax 6 of their low structures, and went on with 4, of which 3 had the full settings. A potential also chose some of the relaxations' steps, but every structure here ends on DFT's own forces (at most 0.06 eV/Å, or 0.08 in the other relaxed methods).", "definitions": "A cluster is heaped if an atom sits on top of others, or stands over 1.2 Å above one and clearly further from the slab, so an upright one counts. Any other is called flat, and can be tilted, puckered or even three-dimensional. Either may be a saddle. One under which a bond of the slab has parted counts apart, as reacted. Reactions, alloying and defects weren't searched for. But for their difference, the energies are of the lower of flat and heaped, and a positive binding is a gain.", "known_errors": "This method missed our own marks against measurements. In r²SCAN+rVV10, dimers' binding on metals had a median error of 47% (0.09 eV; always guessing the measured median gives 34%), too strong in 6 of 14, with the right sign in 10 of 11 changes over 0.1 eV. Lone atoms' binding, nearly all on metals, had a median error of 26% (0.53 eV; always guessing the measured median gives 15%), too strong in 21 of 26, with the right sign in 48 of 62 changes over 0.1 eV. Whether the flat cluster of six is the lower gave the observed wetting in 50 of 59 pairs, and wrongly said 'wets' in 9 and 'does not wet' in 0, while guessing that metals alone are wetted gets 50. No nitride, silica or passivated face was among these. A search of twice the effort from another seed, on 25 random pairs of this sort, ended over 0.1 eV lower for 8 of 129 structures and as much higher for 1 (by at most 1.2 eV, or 11% of that one's binding against free atoms). It found 6 forms that the first hadn't, and missed 3. With a denser mesh (and a metal one layer thicker) or a wider sheet, the binding per atom of 12 clusters of four against free atoms moved by at most 0.09 eV (2%). Heaped less flat moved by at most 0.11 eV (10% of its mean size), but for one case whose new search missed the lowest heap, by 2.0 eV.", "energies_eV": {"heaped less flat, for the whole cluster (positive if flat is lower)": {"r²SCAN+rVV10": 0.2, "PBEsol": 0.18, "rev-vdW-DF2": 0.24}, "binding per atom, against lone adatoms": {"r²SCAN+rVV10": 1.41, "PBEsol": 1.75, "rev-vdW-DF2": 1.64}, "binding of the last atom, against a lone adatom": {"r²SCAN+rVV10": 2.16, "PBEsol": 2.47, "rev-vdW-DF2": 2.24}, "binding per atom, against free atoms": {"r²SCAN+rVV10": 1.69, "PBEsol": 1.98, "rev-vdW-DF2": 1.97}}, "agreement_on_the_sign": {"heaped less flat, for the whole cluster (positive if flat is lower)": "all 3 methods agree", "binding per atom, against lone adatoms": "all 3 methods agree"}, "structures_in_r²SCAN+rVV10": {"surface_cell_ang": [[12.68, 0.0], [6.34, 10.98]], "flat": {"shape": "planar", "raised_atoms": 0, "distances_between_neighbours_ang": [2.86, 2.88, 3.0], "each_atom's_nearest_in_the_slab_ang": ["S 3.43", "S 3.64", "S 3.67"], "heights_over_the_clean_slab's_highest_atom_but_H_ang": [3.38, 3.37, 3.26], "largest_move_of_a_slab_atom_but_H_ang": 0.01, "bader_charge_e": 0.21, "atoms'_Hirshfeld_moments_muB": [-0.4, 0.6, 0.6], "moment_of_the_cell_muB": 1.0, "highest_filled_and_lowest_empty_level_on_the_mesh_from_the_vacuum_eV": [-4.51, -3.73], "binding_within_the_cluster_lifted_off_and_frozen_eV": 4.39, "binding_of_that_frozen_cluster_to_the_slab_eV": 0.68, "distance_to_its_periodic_image_ang": 10.1, "atoms_from_its_middle_ang": ["Bi -0.75 1.45 0.05", "Bi -0.95 -1.42 0.03", "Bi 1.70 -0.02 -0.08"], "nearest_slab_atoms_ang": ["S -1.22 1.70 -3.34", "S 0.36 -1.05 -3.34", "S 1.95 1.70 -3.33", "S -2.80 -1.05 -3.34", "S 3.54 -1.05 -3.33"]}, "heaped": {"shape": "planar", "raised_atoms": 1, "distances_between_neighbours_ang": [2.87, 2.87, 3.01], "each_atom's_nearest_in_the_slab_ang": ["S 5.90", "S 3.64", "S 3.61"], "heights_over_the_clean_slab's_highest_atom_but_H_ang": [5.79, 3.27, 3.48], "largest_move_of_a_slab_atom_but_H_ang": 0.01, "bader_charge_e": 0.12, "atoms'_Hirshfeld_moments_muB": [-0.4, 0.7, 0.7], "moment_of_the_cell_muB": 1.0, "highest_filled_and_lowest_empty_level_on_the_mesh_from_the_vacuum_eV": [-4.46, -3.57], "binding_within_the_cluster_lifted_off_and_frozen_eV": 4.39, "binding_of_that_frozen_cluster_to_the_slab_eV": 0.48, "distance_to_its_periodic_image_ang": 10.1, "atoms_from_its_middle_ang": ["Bi 0.01 -0.25 1.61", "Bi -1.33 -0.58 -0.91", "Bi 1.32 0.83 -0.70"], "nearest_slab_atoms_ang": ["S 2.02 1.44 -4.19", "S -2.75 -1.31 -4.18", "S 0.43 -1.31 -4.18", "S -1.15 1.44 -4.18"]}}, "lone_adatom": {"binding_against_the_free_atom_eV": {"r²SCAN+rVV10": 0.28, "PBEsol": 0.23, "rev-vdW-DF2": 0.33}, "in_r²SCAN+rVV10": {"each_atom's_nearest_in_the_slab_ang": ["S 3.62"], "heights_over_the_clean_slab's_highest_atom_but_H_ang": [3.13], "largest_move_of_a_slab_atom_but_H_ang": 0.0, "bader_charge_e": 0.1, "atoms'_Hirshfeld_moments_muB": [2.7], "moment_of_the_cell_muB": 3.0, "highest_filled_and_lowest_empty_level_on_the_mesh_from_the_vacuum_eV": [-5.27, -3.69]}}, "free_atom's_unpaired_electrons": {"r²SCAN+rVV10": 3.0, "PBEsol": 3.0, "rev-vdW-DF2": 3.0, "HSE06+D3(BJ)": 3.0, "r²SCAN+rVV10 in VASP": 3.0}, "clean_slab_in_r²SCAN+rVV10": {"band_edges_from_the_vacuum_on_a_3x3_mesh_through_Gamma_eV": [-5.95, -3.98]}, "other_runs": "Those of the lone adatom, the clean slab and the other references are in this pair's record of two atoms, and each smaller cluster's in its own.", "run_times": ["relaxations with a learned potential, and not DFT, 3 runs (51 atoms): 1 to 9 s each on one shared H100.", "search for a cluster's structures on the learned potential PET-MAD-S v1.6.0 (51 atoms): 374 s on 8 vCPUs (AMD EPYC).", "search for a cluster's structures on the learned potential PET-OMat-S v1.0.0 (51 atoms): 306 s on 8 vCPUs (AMD EPYC).", "r²SCAN+rVV10 points of a first look at a cluster, in our DFT code, 2 runs (51 atoms): 122 to 173 s each on 8 vCPUs (Intel Xeon).", "r²SCAN+rVV10 points of a first look at a cluster (first steps chosen on PET-OMat-S v1.0.0, corrected to them), in our DFT code, 3 runs (51 atoms): 99 to 193 s each on 8 vCPUs (AMD EPYC, AMD EPYC 9755).", "r²SCAN+rVV10 points of a first look at a cluster (first steps chosen on PET-MAD-S v1.6.0, corrected to them), in our DFT code (51 atoms): 186 s on 8 vCPUs (Intel Xeon).", "r²SCAN+rVV10 points that relax a cluster (first steps chosen on PET-OMat-S v1.0.0, corrected to them), in our DFT code, 2 runs (51 atoms): 68 to 72 s each on 8 vCPUs (AMD EPYC 9755).", "r²SCAN+rVV10 points that relax a cluster, in our DFT code, 2 runs (51 atoms): 270 to 280 s each on 8 vCPUs (Intel Xeon).", "r²SCAN+rVV10 points that relax a cluster, with the search for lower states (first steps chosen on PET-OMat-S v1.0.0, corrected to them), in our DFT code, 2 runs (51 atoms): 400 to 505 s each on 16 vCPUs (AMD EPYC 9755).", "r²SCAN+rVV10 points that relax a cluster, with the search for lower states, in our DFT code (51 atoms): 281 s on 16 vCPUs (Intel Xeon 6975P-C).", "PBEsol points that relax a cluster, with the search for lower states (first steps chosen on PET-OMat-S v1.0.0, corrected to them), in our DFT code (51 atoms): 94 s on 16 vCPUs (AMD EPYC).", "rev-vdW-DF2 points that relax a cluster, with the search for lower states (first steps chosen on PET-OMat-S v1.0.0, corrected to them), in our DFT code (51 atoms): 134 s on 16 vCPUs (Intel Xeon 6975P-C).", "r²SCAN+rVV10 single points of a cluster lifted off its slab, with the search for lower states, in our DFT code, 2 runs (3 atoms): 92 to 151 s each on 8 vCPUs (Intel Xeon).", "PBEsol points that relax a cluster, with the search for lower states, in our DFT code (51 atoms): 83 s on 16 vCPUs (AMD EPYC).", "rev-vdW-DF2 points that relax a cluster, with the search for lower states, in our DFT code (51 atoms): 93 s on 16 vCPUs (AMD EPYC)."]}